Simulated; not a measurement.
{"material": "Pbca HfO₂(001) on P2/c ScTaO₄(010)", "family": "junctions of semiconductors and insulators", "design": {"substrate": "ScTaO4", "film": "HfO2 Pbca", "fit": 1}, "method": "One abrupt interface between two stoichiometric slabs in vacuum, at 0 K, with the film strained to the substrate. Indices are on the axes of each space group's standard setting. Each crystal was relaxed beforehand in r²SCAN+rVV10 in VASP. The learned potential PET-MAD ranked its faces and endings, and with D3 chose the arrangement, and but for magnetic metals and some other magnets set the film's thinning and inner displacements and each slab's far face, which DFT holds as they are. r²SCAN+rVV10 in our DFT code (PAW, 480 eV, dipole correction) relaxed up to 6 Å on each side of the interface, and the same atoms of each slab alone, for up to three pairs of endings. The values are those of the pair with the highest work of separation less the cost of its two cuts, which is the potential's less what the bare slabs gain in DFT. Band edges are those of the unstrained bulk crystals in HSE06, plus any spin–orbit shift from r²SCAN in VASP, lined up by the atoms' potentials in each slab's middle, and followed to the interface along any field there.", "check_against_measurements": {"summary": "The valence offsets were compared with published measurements on 103 pairs, whatever face was measured, and the conduction offsets on 40, many of them derived from measured gaps. They were 0.91 and 0.93 eV off (root mean square). Half of the valence offsets were within 0.38 eV, but 19 missed by over 1 eV, and the worst by 3.9 eV. Sorted afterwards, those with a face that is said to be made neutral by a partly filled plane, or with a warning of a field, did no better than predicting no change, and those with a gap of over 6 eV were about 1.2 eV off. The work and the dipole are unchecked. About a fifth of the library was added after this comparison: most of its magnets, ordered alloys and semimetals, every crystal of over 24 atoms, and those with Pr, Nd or a noble gas.", "properties": {"valence offset": {"bar": "missed, with a mean error in a change of 0.92 eV, against a bar of 0.35 and 1.76 for predicting no change", "least_change_taken_as_resolved": "0.95 eV"}, "conduction offset": {"bar": "missed, with a mean error in a change of 0.70 eV, against a bar of 0.35 and 1.42 for predicting no change", "least_change_taken_as_resolved": "0.95 eV"}}}, "warnings": ["Nothing tests how far the two crystals would react in time, or whether this interface could be grown. Other faces, endings or oxygen contents can give very different values."], "caution": "Some of these results are doubtful; see the notes after them.", "substrate": {"formula": "ScTaO4", "space_group": "P2/c", "lattice_lengths_A": [4.803, 5.675, 5.108], "face": "(010)", "cells_in_the_ending": 1, "outer_planes_before_relaxing": "O₂, Sc at 0.4 Å, Ta at 1.2 Å, O₂ at 1.6 Å", "on_the_relaxed_bare_face": "each element's outermost atom lies at a depth of 0.0 Å for O, 0.6 Å for Sc and 1.1 Å for Ta", "hse06_gap_eV": 5.79, "r2scan_rvv10_gap_without_spin_orbit_coupling_eV": 4.66, "spin_orbit_coupling_included": true, "bare_ionisation_energy_eV": 8.11, "bare_electron_affinity_eV": 2.31}, "film": {"formula": "HfO2", "space_group": "Pbca", "lattice_lengths_A": [5.037, 9.968, 5.214], "face": "(001)", "cells_in_the_ending": 1, "outer_planes_before_relaxing": "O₂, O₂ at 0.6 Å, Hf₂ at 1.1 Å, Hf₂ at 1.4 Å (the cut goes through a plane of O₄, and leaves it partly filled, with O₂)", "on_the_relaxed_bare_face": "each element's outermost atom lies at a depth of 0.0 Å for O and 1.0 Å for Hf", "note": "The lattice lengths are the unstrained crystal's, and the bare levels the strained film's.", "hse06_gap_eV": 6.01, "r2scan_rvv10_gap_without_spin_orbit_coupling_eV": 4.88, "spin_orbit_coupling_included": true, "bare_ionisation_energy_eV": 9.18, "bare_electron_affinity_eV": 3.17}, "fit": "1 cell of HfO₂(001) on 2 of ScTaO₄(010), with [100] along [001], in 49.1 Å² and 180 atoms; the film is strained by +1.7% and −3.9% in the plane and +1.1% along its normal", "values": {"valence_offset_eV": -0.21, "conduction_offset_eV": 0.01, "work_of_separation_J_per_m2": 2.89, "shortest_distance_across_A": 2.06, "interface_dipole_eV": 0.86, "alignment": "between types I and II, as the two conduction edges are nearly level"}, "standard_errors": {}, "definitions": {"valence_offset_eV": "The film's valence edge less the substrate's.", "conduction_offset_eV": "The film's conduction edge less the substrate's.", "work_of_separation_J_per_m2": "The energy to part the interface into two relaxed slabs, with the film still strained.", "shortest_distance_across_A": "The shortest distance between an atom of the substrate and one of the film.", "interface_dipole_eV": "How far joining raises the film's levels against the substrate's, from where a common vacuum level puts them."}, "search": ["the learned potential PET-MAD, with D3's dispersion, relaxed 32 placings, and has a work of separation of 2.80 J/m² for this one", "ScTaO₄ ends, before relaxing and in one cell of its face, in O₂, Sc at 0.4 Å, Ta at 1.2 Å, O₂ at 1.6 Å", "HfO₂ ends, before relaxing and in one cell of its face, in O₂, O₂ at 0.6 Å, Hf₂ at 1.1 Å, Hf₂ at 1.4 Å (the cut goes through a plane of O₄, and leaves it partly filled, with O₂)"], "other_endings": [], "bonding": "shortest distance across 2.06 Å (O–Sc, the film's atom first); contacts within 1.17 times their covalent radii and 0.7 Å of both atoms' shortest: O–Sc 8.2 per nm² at 2.06–2.26 Å, Hf–O 12.2 per nm² at 2.11–2.32 Å, O–Ta 4.1 per nm² at 2.11–2.22 Å", "structure": {"cell_A": [[0.13, 5.107, 0.0], [-9.607, 0.0, 0.0], [0.0, 0.0, 53.76]], "symbols": "O O Sc Ta O O O O Ta Sc O O O O Sc Ta O O O O Ta Sc O O O O Sc Ta O O O O Ta Sc O O O O Sc Ta O O O O Ta Sc O O O O Sc Ta O O O O Ta Sc O O O O Sc Ta O O O O Ta Sc O O O O Sc Ta O O O O Ta Sc O O O O Sc Ta O O O O Ta Sc O O O O O O Hf Hf Hf Hf O O O O O O O O Hf Hf Hf Hf O O O O O O O O Hf Hf Hf Hf O O O O O O O O Hf Hf Hf Hf O O O O O O O O Hf Hf Hf Hf O O O O O O O O Hf Hf Hf Hf O O O O O O O O Hf Hf Hf Hf O O O O", "substrate_atoms": 96, "positions_from_the_learned_potential_A": [[-3.51, 2.29, 6.89], [-1.24, 0.28, 6.89], [0.09, 3.84, 7.5], [-2.38, 1.28, 7.98], [-3.36, 4.84, 8.51], [-1.26, 2.83, 8.51], [-1.33, 0.29, 9.66], [-3.41, 2.27, 9.66], [-2.3, 3.83, 10.12], [-9.57, 1.28, 10.88], [-1.06, 3.02, 11.28], [-3.55, 4.64, 11.28], [-3.62, 2.07, 12.55], [-1.12, 0.48, 12.55], [0.1, 3.83, 12.91], [-2.37, 1.28, 13.73], [-3.33, 4.78, 14.14], [-1.28, 2.88, 14.14], [-1.35, 0.33, 15.34], [-3.39, 2.23, 15.34], [-2.3, 3.83, 15.75], [0.03, 1.28, 16.57], [-1.06, 3.04, 16.93], [-3.55, 4.62, 16.93], [-3.62, 2.07, 18.23], [-1.12, 0.48, 18.23], [0.1, 3.83, 18.58], [-2.37, 1.28, 19.41], [-3.33, 4.78, 19.82], [-1.28, 2.88, 19.82], [-1.35, 0.33, 21.01], [-3.39, 2.23, 21.01], [-2.3, 3.83, 21.42], [0.03, 1.28, 22.25], [-1.06, 3.04, 22.6], [-3.55, 4.62, 22.6], [-3.64, 2.06, 23.91], [-1.13, 0.46, 23.76], [0.01, 3.84, 24.32], [-2.41, 1.14, 24.98], [-3.23, 4.59, 25.4], [-1.12, 2.57, 25.64], [-1.01, 5.04, 26.25], [-3.21, 1.93, 26.67], [-2.17, 3.69, 27.1], [-0.03, 1.09, 27.54], [-1.36, 2.5, 28.45], [-3.81, 4.11, 27.89], [-8.31, 2.29, 6.89], [-6.05, 0.28, 6.89], [-4.71, 3.84, 7.5], [-7.18, 1.28, 7.98], [-8.17, 4.84, 8.51], [-6.06, 2.83, 8.51], [-6.14, 0.29, 9.66], [-8.22, 2.27, 9.66], [-7.11, 3.83, 10.12], [-4.77, 1.28, 10.88], [-5.86, 3.02, 11.28], [-8.35, 4.64, 11.28], [-8.42, 2.07, 12.55], [-5.93, 0.48, 12.55], [-4.71, 3.83, 12.91], [-7.17, 1.28, 13.73], [-8.13, 4.78, 14.14], [-6.08, 2.88, 14.14], [-6.15, 0.33, 15.34], [-8.2, 2.23, 15.34], [-7.11, 3.83, 15.75], [-4.77, 1.28, 16.57], [-5.86, 3.04, 16.93], [-8.35, 4.62, 16.93], [-8.42, 2.07, 18.23], [-5.93, 0.48, 18.23], [-4.71, 3.83, 18.58], [-7.17, 1.28, 19.41], [-8.13, 4.78, 19.82], [-6.08, 2.88, 19.82], [-6.15, 0.33, 21.01], [-8.2, 2.23, 21.01], [-7.11, 3.83, 21.42], [-4.77, 1.28, 22.25], [-5.86, 3.04, 22.6], [-8.35, 4.62, 22.6], [-8.43, 2.08, 23.91], [-5.95, 0.47, 23.75], [-4.81, 3.83, 24.32], [-7.2, 1.17, 24.99], [-8.04, 4.64, 25.45], [-5.92, 2.57, 25.65], [-5.8, 5.03, 26.22], [-8.03, 2.03, 26.67], [-6.97, 3.74, 27.13], [-4.83, 1.05, 27.53], [-6.03, 2.56, 28.49], [-8.58, 4.32, 27.98], [-1.17, 0.06, 46.87], [-5.9, 2.43, 46.87], [-7.85, 4.71, 46.53], [-3.13, 2.92, 46.55], [-2.28, 1.27, 45.83], [-7.06, 1.24, 45.85], [-9.49, 4.06, 45.65], [-4.74, 3.55, 45.64], [-4.01, 0.44, 45.31], [-8.77, 2.07, 45.33], [-1.4, 0.03, 44.35], [-6.16, 2.48, 44.37], [-1.3, 2.6, 44.43], [-6.04, 5.02, 44.43], [-3.84, 3.03, 43.84], [-8.58, 4.57, 43.84], [-0.06, 1.3, 43.33], [-4.87, 1.2, 43.35], [-2.17, 3.85, 42.95], [-6.96, 3.77, 42.93], [-7.93, 1.89, 42.49], [-3.17, 0.63, 42.47], [-0.87, 2.57, 41.89], [-5.61, 5.04, 41.9], [-0.9, 0.02, 41.73], [-5.63, 2.48, 41.72], [-7.86, 4.39, 41.13], [-3.09, 3.24, 41.14], [-2.25, 1.3, 40.68], [-7.04, 1.22, 40.69], [0.02, 3.76, 40.3], [-4.8, 3.84, 40.29], [-3.98, 0.66, 39.85], [-8.75, 1.82, 39.84], [-1.3, 5.07, 39.24], [-6.17, 2.54, 39.25], [-1.37, 2.52, 39.1], [-6.11, 5.1, 39.09], [-3.91, 3.22, 38.49], [-8.68, 4.37, 38.5], [-0.05, 1.2, 38.04], [-4.87, 1.28, 38.05], [-2.18, 3.86, 37.66], [-6.97, 3.77, 37.65], [-7.92, 1.84, 37.21], [-3.15, 0.68, 37.2], [-0.86, 2.54, 36.6], [-5.6, 5.07, 36.61], [-0.8, 5.09, 36.46], [-5.66, 2.51, 36.45], [-7.86, 4.39, 35.85], [-3.09, 3.24, 35.86], [-2.25, 1.3, 35.41], [-7.04, 1.22, 35.42], [0.02, 3.76, 35.02], [-4.8, 3.84, 35.01], [-3.98, 0.66, 34.57], [-8.75, 1.82, 34.57], [-1.3, 5.07, 33.97], [-6.17, 2.55, 33.97], [-1.36, 2.52, 33.81], [-6.11, 5.1, 33.81], [-3.92, 3.23, 33.19], [-8.68, 4.37, 33.23], [-0.04, 1.2, 32.76], [-4.87, 1.29, 32.78], [-2.17, 3.86, 32.38], [-6.97, 3.77, 32.37], [-7.9, 1.82, 31.95], [-3.14, 0.7, 31.95], [-0.87, 2.52, 31.31], [-5.58, 5.06, 31.34], [-0.79, 5.08, 31.21], [-5.68, 2.53, 31.12], [-7.88, 4.41, 30.61], [-3.05, 3.29, 30.54], [-2.25, 1.28, 30.13], [-7.03, 1.22, 30.11], [0.02, 3.73, 29.76], [-4.78, 3.9, 29.76], [-4.07, 0.91, 29.43], [-8.73, 1.84, 29.31], [-1.35, 4.99, 28.73], [-6.21, 5.03, 28.63]], "relaxed_positions_A": [[-3.51, 2.29, 6.89], [-1.24, 0.28, 6.89], [0.09, 3.84, 7.5], [-2.38, 1.28, 7.98], [-3.36, 4.84, 8.51], [-1.26, 2.83, 8.51], [-1.33, 0.29, 9.66], [-3.41, 2.27, 9.66], [-2.3, 3.83, 10.12], [-9.57, 1.28, 10.88], [-1.06, 3.02, 11.28], [-3.55, 4.64, 11.28], [-3.62, 2.07, 12.55], [-1.12, 0.48, 12.55], [0.1, 3.83, 12.91], [-2.37, 1.28, 13.73], [-3.33, 4.78, 14.14], [-1.28, 2.88, 14.14], [-1.35, 0.33, 15.34], [-3.39, 2.23, 15.34], [-2.3, 3.83, 15.75], [0.03, 1.28, 16.57], [-1.06, 3.04, 16.93], [-3.55, 4.62, 16.93], [-3.62, 2.07, 18.23], [-1.12, 0.48, 18.23], [0.1, 3.83, 18.58], [-2.37, 1.28, 19.41], [-3.33, 4.78, 19.82], [-1.28, 2.88, 19.82], [-1.35, 0.33, 21.01], [-3.39, 2.23, 21.01], [-2.3, 3.83, 21.42], [0.03, 1.28, 22.25], [-1.06, 3.04, 22.6], [-3.55, 4.62, 22.6], [-3.64, 2.06, 23.92], [-1.13, 0.46, 23.76], [0.02, 3.84, 24.31], [-2.4, 1.15, 24.99], [-3.22, 4.59, 25.41], [-1.11, 2.57, 25.65], [-1.01, 5.04, 26.26], [-3.22, 1.94, 26.68], [-2.18, 3.71, 27.11], [-0.04, 1.11, 27.53], [-1.37, 2.51, 28.46], [-3.83, 4.12, 27.9], [-8.31, 2.29, 6.89], [-6.05, 0.28, 6.89], [-4.71, 3.84, 7.5], [-7.18, 1.28, 7.98], [-8.17, 4.84, 8.51], [-6.06, 2.83, 8.51], [-6.14, 0.29, 9.66], [-8.22, 2.27, 9.66], [-7.11, 3.83, 10.12], [-4.77, 1.28, 10.88], [-5.86, 3.02, 11.28], [-8.35, 4.64, 11.28], [-8.42, 2.07, 12.55], [-5.93, 0.48, 12.55], [-4.71, 3.83, 12.91], [-7.17, 1.28, 13.73], [-8.13, 4.78, 14.14], [-6.08, 2.88, 14.14], [-6.15, 0.33, 15.34], [-8.2, 2.23, 15.34], [-7.11, 3.83, 15.75], [-4.77, 1.28, 16.57], [-5.86, 3.04, 16.93], [-8.35, 4.62, 16.93], [-8.42, 2.07, 18.23], [-5.93, 0.48, 18.23], [-4.71, 3.83, 18.58], [-7.17, 1.28, 19.41], [-8.13, 4.78, 19.82], [-6.08, 2.88, 19.82], [-6.15, 0.33, 21.01], [-8.2, 2.23, 21.01], [-7.11, 3.83, 21.42], [-4.77, 1.28, 22.25], [-5.86, 3.04, 22.6], [-8.35, 4.62, 22.6], [-8.43, 2.08, 23.92], [-5.95, 0.46, 23.75], [-4.8, 3.83, 24.31], [-7.19, 1.17, 24.99], [-8.04, 4.64, 25.45], [-5.92, 2.58, 25.66], [-5.79, 5.03, 26.22], [-8.02, 2.03, 26.69], [-6.99, 3.75, 27.13], [-4.84, 1.06, 27.52], [-6.05, 2.57, 28.5], [-8.61, 4.32, 27.98], [-1.18, 0.07, 46.87], [-5.91, 2.43, 46.87], [-7.86, 4.71, 46.52], [-3.14, 2.92, 46.55], [-2.29, 1.28, 45.83], [-7.07, 1.24, 45.85], [-9.5, 4.07, 45.64], [-4.75, 3.56, 45.64], [-4.02, 0.44, 45.3], [-8.78, 2.08, 45.33], [-1.41, 0.04, 44.35], [-6.17, 2.49, 44.37], [-1.31, 2.61, 44.43], [-6.05, 5.02, 44.42], [-3.85, 3.04, 43.84], [-8.59, 4.58, 43.84], [-0.07, 1.3, 43.33], [-4.88, 1.2, 43.34], [-2.18, 3.86, 42.95], [-6.97, 3.78, 42.93], [-7.94, 1.9, 42.48], [-3.18, 0.64, 42.47], [-0.88, 2.57, 41.88], [-5.62, 5.05, 41.9], [-0.91, 0.03, 41.73], [-5.64, 2.48, 41.72], [-7.87, 4.4, 41.12], [-3.1, 3.24, 41.13], [-2.26, 1.31, 40.68], [-7.05, 1.22, 40.69], [0.01, 3.76, 40.29], [-4.81, 3.84, 40.28], [-3.99, 0.67, 39.84], [-8.76, 1.82, 39.84], [-1.31, 5.08, 39.24], [-6.18, 2.55, 39.25], [-1.38, 2.52, 39.09], [-6.12, 5.1, 39.09], [-3.92, 3.22, 38.49], [-8.69, 4.38, 38.49], [-0.06, 1.21, 38.04], [-4.88, 1.29, 38.05], [-2.19, 3.86, 37.66], [-6.98, 3.77, 37.65], [-7.93, 1.85, 37.21], [-3.16, 0.69, 37.2], [-0.87, 2.55, 36.6], [-5.61, 5.07, 36.61], [-0.81, 5.1, 36.46], [-5.67, 2.52, 36.45], [-7.87, 4.4, 35.85], [-3.1, 3.24, 35.86], [-2.26, 1.31, 35.4], [-7.05, 1.22, 35.41], [0.01, 3.76, 35.02], [-4.81, 3.84, 35.01], [-3.99, 0.67, 34.57], [-8.76, 1.82, 34.57], [-1.31, 5.08, 33.97], [-6.18, 2.55, 33.97], [-1.38, 2.52, 33.82], [-6.12, 5.11, 33.81], [-3.94, 3.24, 33.19], [-8.7, 4.37, 33.23], [-0.05, 1.2, 32.76], [-4.88, 1.29, 32.77], [-2.18, 3.86, 32.38], [-6.99, 3.78, 32.38], [-7.91, 1.82, 31.96], [-3.14, 0.71, 31.95], [-0.87, 2.53, 31.31], [-5.59, 5.06, 31.34], [-0.8, 5.08, 31.21], [-5.69, 2.53, 31.13], [-7.89, 4.4, 30.61], [-3.06, 3.31, 30.54], [-2.27, 1.28, 30.13], [-7.04, 1.23, 30.11], [0.01, 3.74, 29.76], [-4.8, 3.89, 29.76], [-4.09, 0.93, 29.43], [-8.75, 1.83, 29.33], [-1.38, 4.99, 28.73], [-6.23, 5.04, 28.63]], "largest_force_eV_per_A": 0.009}, "notes_on_the_results": {"warnings": ["HfO₂'s bare levels, and so the dipole, are those of its partly filled plane, and may be far from a real surface's. So may the line-up, where the crystals hardly bond.", "The joined cell has rearranged, moving an atom of O in HfO₂ by 2.5 Å, and another search could end elsewhere."]}, "run_times": ["structure search with the learned potential PET-MAD and D3 (180 atoms): 644 s on 16 vCPUs (Intel Xeon).", "r²SCAN+rVV10 potentials and edges of a bulk crystal in our DFT code, 2 runs (12 to 24 atoms): 5 to 12 s each on 16 vCPUs (AMD EPYC, Intel Xeon).", "HSE06 band edges of a bulk crystal in our DFT code (12 atoms): 11 s on 16 vCPUs (AMD EPYC).", "HSE06 band edges of a bulk crystal in our DFT code (24 atoms): 25 s on 60 vCPUs (AMD EPYC).", "r²SCAN+rVV10 relaxation of a slab in our DFT code, 3 runs (84 to 180 atoms): 107 to 566 s each on 16 vCPUs (AMD EPYC, Intel Xeon).", "r²SCAN+rVV10 single point of a slab in our DFT code, 3 runs (84 to 180 atoms): 27 to 149 s each on 16 vCPUs (AMD EPYC, Intel Xeon)."]}